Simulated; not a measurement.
{"series": "The midpoint of the slip by 1/3[1 -1 0 0] on (0 0 0 1) in hcp Ru(1−x)Ir(x)", "what_changes": "the composition", "about": "These values are gathered from the members' own records, and the series may have further members that aren't given here. A pair of members is compared in the methods that have both. The methods disagree on it if two put it in opposite orders, each by more than any stated margin, and it's otherwise too close to tell if one is within that margin. Signs are counted likewise. A percentage is null where the mean size is within the margin. Agreement between methods doesn't show that they're right.", "quantities": [{"quantity": "the fault's energy, in mJ/m²", "methods_and_checks": ["r²SCAN relaxed a member in the DFT code, with plane waves and PAW, and any other functional is a single point on that structure, scaled to its own volume but for HSE06 and TASK. The energy of slip hasn't been checked against measurements."], "members": [{"member": "x = 0", "r2SCAN": 975.0, "PBEsol": 999.0, "RPBE": 872.0}, {"member": "x = 0.167", "note": "Its 3 quasirandom cells span 0.5 mJ/m².", "r2SCAN": 968.0, "PBEsol": 995.0, "RPBE": 867.0}, {"member": "x = 0.333", "note": "Its 3 quasirandom cells span 0.6 mJ/m².", "r2SCAN": 897.0, "PBEsol": 922.0, "RPBE": 806.0}], "agreement": {"margin": 3.0, "all methods": {"on_each_member's_sign": {"agree": 3, "disagree": 0}, "on_each_pair's_order": {"agree": 3, "disagree": 0}}, "PBEsol against r2SCAN": {"on_each_member's_sign": {"agree": 3, "disagree": 0}, "on_each_pair's_order": {"agree": 3, "disagree": 0}, "mean_difference": 25.3, "mean_absolute_difference_as_percent_of_the_mean_size": 2.7, "mean_absolute_difference_in_changes_between_members_as_percent_of_their_mean_size": 3.8}, "RPBE against r2SCAN": {"on_each_member's_sign": {"agree": 3, "disagree": 0}, "on_each_pair's_order": {"agree": 3, "disagree": 0}, "mean_difference": -98.3, "mean_absolute_difference_as_percent_of_the_mean_size": 10.4, "mean_absolute_difference_in_changes_between_members_as_percent_of_their_mean_size": 15.4}}}]}